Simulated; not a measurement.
{"series": "Adsorption of Sn(NMe2)4 on rutile SnO₂(110)", "what_changes": "how the surface is ended", "about": "These values are gathered from the members' own records, and the series may have further members that aren't given here. A pair of members is compared in the methods that have both. The methods disagree on it if two put it in opposite orders, each by more than any stated margin, and it's otherwise too close to tell if one is within that margin. Signs are counted likewise. A percentage is null where the mean size is within the margin. Agreement between methods doesn't show that they're right.", "quantities": [{"quantity": "adsorption energy, in eV", "methods_and_checks": ["Plane-wave PAW DFT, with one adsorbate in a periodic slab's cell. A learned potential proposed the poses, r²SCAN+rVV10 relaxed the best, and the other functionals took its lowest structure, which they relaxed again on metals and left as it was elsewhere, so another form may be lower in them. Each value is for the lowest structure found in which the adsorbate stays whole, counted from the clean slab and the free adsorbate, and is negative for binding. A member that reacted in every start, or in effect in its lowest structure, is missing. Reactions weren't searched for and no barrier was calculated, so a member with no remark on a lower product may be only metastable too. Members can also differ in their cell, as each one's coverage shows, and unlike surfaces in their slab's thickness and in how fully they're ended."], "members": [{"member": "bare rutile SnO₂(110)", "note": "0.8 per nm²; N bonded to the surface's Sn at 2.35 Å; its class is unchecked against measurements", "r²SCAN+rVV10": -3.29, "rev-vdW-DF2": -2.69, "RPBE-D3": -2.37, "HSE06-D3": -3.28, "ωB97M-V": -3.44}, {"member": "fluorinated rutile SnO₂(110), with 4.7 terminal F and 4.7 bridging F per nm²", "note": "0.8 per nm²; Sn bonded to the surface's F at 2.30 Å; on a denser k-mesh than usual; this state may have a partly filled band, so its energy may depend more than usual on the coverage; the search also met a lower product of a reaction, at -2.17 eV in r²SCAN+rVV10; that product may have a partly filled band, so its energy may depend more than usual on the coverage; its class is unchecked against measurements; its own record has a doubt", "r²SCAN+rVV10": -1.97, "rev-vdW-DF2": -2.1, "RPBE-D3": -1.97}, {"member": "hydroxylated rutile SnO₂(110), with 4.7 terminal OH and 4.7 bridging OH per nm²", "note": "0.8 per nm²; hydrogen-bonded; the search also met a lower product of a reaction, at -1.89 eV in r²SCAN+rVV10; its class is unchecked against measurements", "r²SCAN+rVV10": -1.02, "rev-vdW-DF2": -0.93, "RPBE-D3": -0.93, "HSE06-D3": -1.05, "ωB97M-V": -0.96}], "agreement": {"margin": 0.05, "all methods": {"on_each_member's_sign": {"agree": 3, "disagree": 0}, "on_each_pair's_order": {"agree": 3, "disagree": 0}}, "rev-vdW-DF2 against r²SCAN+rVV10": {"on_each_member's_sign": {"agree": 3, "disagree": 0}, "on_each_pair's_order": {"agree": 3, "disagree": 0}, "mean_difference": 0.187, "mean_absolute_difference_as_percent_of_the_mean_size": 13.1, "mean_absolute_difference_in_changes_between_members_as_percent_of_their_mean_size": 32.2}, "RPBE-D3 against r²SCAN+rVV10": {"on_each_member's_sign": {"agree": 3, "disagree": 0}, "on_each_pair's_order": {"agree": 3, "disagree": 0}, "mean_difference": 0.337, "mean_absolute_difference_as_percent_of_the_mean_size": 16.1, "mean_absolute_difference_in_changes_between_members_as_percent_of_their_mean_size": 40.5}, "HSE06-D3 against r²SCAN+rVV10": {"on_each_member's_sign": {"agree": 2, "disagree": 0}, "on_each_pair's_order": {"agree": 1, "disagree": 0}, "mean_difference": -0.01, "mean_absolute_difference_as_percent_of_the_mean_size": 0.9, "mean_absolute_difference_in_changes_between_members_as_percent_of_their_mean_size": 1.8}, "ωB97M-V against r²SCAN+rVV10": {"on_each_member's_sign": {"agree": 2, "disagree": 0}, "on_each_pair's_order": {"agree": 1, "disagree": 0}, "mean_difference": -0.045, "mean_absolute_difference_as_percent_of_the_mean_size": 4.9, "mean_absolute_difference_in_changes_between_members_as_percent_of_their_mean_size": 9.3}}}]}